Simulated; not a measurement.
{"material": "amorphous Al₆₁Si₃₁Sr₈ oxide", "family": "silicate, aluminate and oxynitride glasses", "design": {"Al": 61, "Mg": 0, "Sr": 8, "La": 0, "Y": 0, "Sc": 0, "Ta": 0, "Ti": 0, "nitrogen": 0}, "nominal_atomic_percent": {"Al": 23.33, "Si": 11.86, "Sr": 3.06, "O": 61.76}, "method": "One small cell of this glass, which a learned potential quenched from the melt. r²SCAN in the DFT code relaxed the atoms without spin, in a cell whose volume the potential had set, and HSE06 was run on the result. A gap lies between a cell's highest filled and lowest empty levels at Γ, so tail and defect states count. The formation energy is from the elements' crystals and O₂ and N₂ molecules, with no correction. The quench is many orders of magnitude faster than any real melt's, and the glass has no hydrogen or pores, so a deposited film may be denser or lighter. This composition may crystallise or unmix when it is really melted.", "check_against_measurements": "None of these values has been checked against measurements.", "atoms_in_the_cell": {"Al": 18, "O": 49, "Si": 10, "Sr": 2}, "shows_crystalline_order": false, "formation_energy_ev_per_atom": -3.058, "r2scan_gap_ev": 4.347, "hse06_gap_ev": 5.461, "relaxation": {"converged": true, "steps": 6, "energy_change_ev": -0.061, "largest_force_left_ev_per_angstrom": 0.047}, "structure_from_the_learned_potential": {"cubic_cell_side_angstrom": 10.115, "positions_angstrom": {"Al": [[4.314, 7.984, 6.649], [2.997, 4.199, 0.063], [5.35, 6.213, 4.024], [9.292, 6.711, 9.636], [1.37, 3.075, 2.908], [7.986, 9.363, 0.39], [7.602, 0.769, 3.615], [2.281, 7.256, 0.292], [9.236, 4.418, 7.227], [1.645, 2.347, 7.963], [1.907, 1.336, 4.918], [2.194, 6.26, 3.391], [4.152, 2.749, 2.564], [6.556, 2.812, 7.925], [6.95, 3.692, 4.211], [9.299, 2.288, 5.79], [4.705, 9.374, 9.467], [2.694, 9.115, 1.968]], "O": [[3.796, 5.706, 3.558], [9.238, 0.393, 0.278], [0.453, 3.247, 7.03], [9.568, 0.772, 6.563], [8.665, 9.74, 4.389], [6.586, 6.526, 2.859], [6.166, 5.027, 5.268], [0.787, 7.314, 9.552], [5.607, 3.409, 3.193], [7.972, 8.559, 1.891], [3.768, 9.294, 3.269], [0.92, 4.867, 3.362], [5.466, 1.913, 6.908], [8.404, 4.368, 3.413], [9.178, 6.81, 3.528], [5.47, 8.367, 8.13], [7.043, 6.56, 7.181], [6.746, 2.376, 9.656], [8.05, 3.149, 7.027], [9.525, 5.208, 5.679], [7.837, 2.21, 4.65], [4.406, 6.216, 6.842], [8.569, 6.177, 1.043], [7.367, 1.424, 1.932], [2.581, 8.161, 6.903], [7.614, 9.114, 6.776], [2.828, 3.646, 1.682], [2.847, 2.166, 3.652], [3.49, 8.634, 0.373], [4.724, 1.692, 1.254], [1.656, 7.003, 4.862], [6.043, 0.157, 3.925], [9.324, 5.243, 8.714], [8.018, 8.044, 9.181], [4.398, 9.827, 5.944], [3.969, 0.433, 8.471], [5.169, 7.809, 4.963], [0.513, 2.346, 4.474], [0.36, 2.452, 1.552], [6.252, 9.968, 0.112], [3.106, 5.861, 9.881], [2.032, 7.421, 2.052], [1.178, 1.428, 9.317], [1.499, 0.135, 1.548], [1.702, 9.742, 4.89], [10.068, 8.342, 6.288], [2.693, 1.653, 6.561], [2.672, 3.572, 8.641], [5.864, 4.39, 7.998]], "Si": [[7.08, 8.03, 7.808], [4.179, 0.998, 7.005], [4.886, 9.354, 4.381], [5.839, 5.478, 6.856], [8.985, 9.528, 5.942], [9.551, 5.324, 4.076], [8.034, 7.033, 2.361], [1.475, 8.376, 5.69], [6.221, 1.42, 0.769], [0.557, 1.057, 0.628]], "Sr": [[8.462, 3.687, 0.952], [1.989, 5.744, 7.47]]}}, "structure_relaxed_by_dft": {"cubic_cell_side_angstrom": 10.115, "positions_angstrom": {"Al": [[4.319, 7.989, 6.626], [2.999, 4.193, 0.051], [5.335, 6.19, 4.007], [9.297, 6.708, 9.644], [1.353, 3.076, 2.924], [7.986, 9.369, 0.403], [7.609, 0.761, 3.616], [2.274, 7.25, 0.281], [9.246, 4.415, 7.241], [1.655, 2.339, 7.97], [1.898, 1.332, 4.92], [2.178, 6.271, 3.395], [4.144, 2.753, 2.567], [6.556, 2.806, 7.917], [6.941, 3.677, 4.192], [9.296, 2.292, 5.778], [4.704, 9.378, 9.467], [2.689, 9.1, 1.975]], "O": [[3.771, 5.704, 3.57], [9.249, 0.383, 0.288], [0.477, 3.267, 7.043], [9.601, 0.785, 6.574], [8.69, 9.755, 4.399], [6.568, 6.515, 2.846], [6.165, 5.028, 5.266], [0.781, 7.32, 9.549], [5.595, 3.449, 3.168], [7.946, 8.562, 1.9], [3.785, 9.278, 3.254], [0.899, 4.879, 3.349], [5.463, 1.917, 6.892], [8.39, 4.361, 3.391], [9.149, 6.81, 3.541], [5.479, 8.38, 8.119], [7.064, 6.564, 7.181], [6.73, 2.376, 9.656], [8.064, 3.142, 7.039], [9.495, 5.171, 5.667], [7.824, 2.206, 4.66], [4.426, 6.226, 6.844], [8.571, 6.182, 1.052], [7.363, 1.436, 1.935], [2.587, 8.147, 6.92], [7.633, 9.135, 6.783], [2.829, 3.653, 1.674], [2.838, 2.164, 3.648], [3.49, 8.627, 0.366], [4.716, 1.703, 1.246], [1.661, 7.008, 4.874], [6.04, 0.168, 3.931], [9.309, 5.233, 8.732], [8.018, 8.046, 9.19], [4.381, 9.823, 5.931], [3.977, 0.444, 8.469], [5.16, 7.805, 4.952], [0.509, 2.351, 4.481], [0.349, 2.452, 1.563], [6.252, 9.975, 0.123], [3.096, 5.852, 9.856], [2.016, 7.414, 2.041], [1.192, 1.444, 9.338], [1.51, 0.136, 1.566], [1.694, 9.742, 4.902], [10.078, 8.344, 6.307], [2.694, 1.646, 6.563], [2.708, 3.563, 8.623], [5.874, 4.39, 7.991]], "Si": [[7.095, 8.044, 7.809], [4.179, 0.996, 6.991], [4.894, 9.345, 4.372], [5.86, 5.481, 6.853], [9.016, 9.539, 5.952], [9.521, 5.321, 4.066], [8.017, 7.029, 2.366], [1.482, 8.376, 5.711], [6.218, 1.427, 0.78], [0.566, 1.055, 0.643]], "Sr": [[8.453, 3.696, 0.928], [2.042, 5.696, 7.452]]}}, "run_times": ["a learned potential's quench at 7 K/ps in LAMMPS, 4 melts to a run, 4 runs (397 to 403 atoms): 2,850 to 2,898 s each on 4 vCPUs (Intel Xeon).", "a learned potential's quench of 6 small cells in LAMMPS (78 atoms): 244 s on 4 vCPUs (AMD EPYC).", "r²SCAN relaxation, 6 runs (76 to 79 atoms): 23 to 36 s each on 16 vCPUs (Intel Xeon).", "r²SCAN single point, 6 runs (76 to 79 atoms): 7 to 15 s each on 16 vCPUs (Intel Xeon).", "HSE06 single point, 6 runs (76 to 79 atoms): 20 to 32 s each on 16 vCPUs (AMD EPYC, Intel Xeon)."]}